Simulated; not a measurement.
{"series": "Local modes of V_Si–H_i in 4H-SiC, by charge", "what_changes": "the charge", "about": "These values are gathered from the members' own records, and the series may have further members that aren't given here. A pair of members is compared in the methods that have both. The methods disagree on it if two put it in opposite orders, each by more than any stated margin, and it's otherwise too close to tell if one is within that margin. Signs are counted likewise. A percentage is null where the mean size is within the margin. Agreement between methods doesn't show that they're right.", "quantities": [{"quantity": "the harmonic wavenumber of the highest local vibrational mode of the defect's light atoms and their neighbours, in cm⁻¹", "methods_and_checks": ["Plane-wave PAW DFT in VASP, by finite displacements, in cells of 64 to 224 sites. Each method relaxes the defect itself, on one fixed lattice. A mode counts as local only outside the host's phonon bands, so a defect with none may still vibrate faster than one whose mode lies in a gap between them. Another method's value is for the mode that is highest in r²SCAN, though it may not be that method's own highest. It's r²SCAN's value times their ratio, which may be from a smaller cell or fewer k-points. A small v is a vacancy. For modes of H, r²SCAN passed a check against 43 measured lines, mostly stretches, in Si, Ge, III–V and II–VI compounds and oxides. Taking the anharmonic fundamental where one is given, it was 3.3% off on average and 12% at worst, and its changes between defects in one host were 15% off, with the right sign in all 61 that were over 3%. Ten of those stretches have only a harmonic value, which was 5% too high on average. With the same anharmonic shifts, HSE06 was about 4% off (mostly too high), PBEsol 6% (mostly too low) and RPBE 3%."], "members": [{"member": "-1", "note": "In r²SCAN it lies 86% above the host's phonon bands. The light atom with the largest share is H (98%), which is nearest to V at 1.67 Å and Si at 1.84 Å.", "r²SCAN": 1780.0, "HSE06": 1808.0, "PBEsol": 1724.0, "RPBE": 1725.0}, {"member": "0", "note": "In r²SCAN it lies 196% above the host's phonon bands. The light atom with the largest share is H (94%), which is nearest to C at 1.11 Å and V at 1.74 Å.", "r²SCAN": 2833.0, "HSE06": 2868.0, "PBEsol": 2548.0, "RPBE": 2661.0}, {"member": "+1", "note": "In r²SCAN it lies 221% above the host's phonon bands. The light atom with the largest share is H (94%), which is nearest to C at 1.10 Å and V at 1.84 Å.", "r²SCAN": 3067.0, "HSE06": 3105.0, "PBEsol": 2838.0, "RPBE": 2931.0}, {"member": "+2", "note": "In r²SCAN it lies 228% above the host's phonon bands. The light atom with the largest share is H (94%), which is nearest to C at 1.09 Å and V at 1.92 Å.", "r²SCAN": 3133.0, "HSE06": 3160.0, "PBEsol": 3035.0, "RPBE": 3099.0}], "agreement": {"margin": 10.0, "all methods": {"on_each_member's_sign": {"agree": 4, "disagree": 0}, "on_each_pair's_order": {"agree": 6, "disagree": 0}}, "HSE06 against r²SCAN": {"on_each_member's_sign": {"agree": 4, "disagree": 0}, "on_each_pair's_order": {"agree": 6, "disagree": 0}, "mean_difference": 32.0, "mean_absolute_difference_as_percent_of_the_mean_size": 1.2, "mean_absolute_difference_in_changes_between_members_as_percent_of_their_mean_size": 0.9}, "PBEsol against r²SCAN": {"on_each_member's_sign": {"agree": 4, "disagree": 0}, "on_each_pair's_order": {"agree": 6, "disagree": 0}, "mean_difference": -167.0, "mean_absolute_difference_as_percent_of_the_mean_size": 6.2, "mean_absolute_difference_in_changes_between_members_as_percent_of_their_mean_size": 19.1}, "RPBE against r²SCAN": {"on_each_member's_sign": {"agree": 4, "disagree": 0}, "on_each_pair's_order": {"agree": 6, "disagree": 0}, "mean_difference": -99.2, "mean_absolute_difference_as_percent_of_the_mean_size": 3.7, "mean_absolute_difference_in_changes_between_members_as_percent_of_their_mean_size": 11.5}}}]}